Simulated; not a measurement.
{"reaction": "Rh(MeCp) + HI → RhH(MeCp)I", "what": "Oxidative addition in the gas: the metal inserts into the I–H bond of HI.", "abbreviations": {"MeCp": "methylcyclopentadienyl, C6H7"}, "about": "One reaction of two uncharged molecules in the gas. The first is a precursor for atomic layer or chemical vapour deposition, a fragment of one or the product of its earlier exchanges, and the other a co-reactant, etchant, by-product or radical that it may meet. Such reactions run where doses overlap, and are only analogues of those on a surface. The reaction was listed by rule, so the same pair may react faster in another way, and its molecules may never have been made. Each is taken as a monomer, though some, such as BH3 and many of Al's, dimerise. Formulas show which atoms are joined, and no multiple bonds.", "method": {"program": "PySCF 2.15.1, in Gaussian basis sets with density fitting. Elements beyond Kr have scalar-relativistic core potentials, and lighter ones no relativity.", "search": "The learned potential OrbMol-v2 searched each molecule's shapes, conformers and spins. It sought the path from random guesses with the bonds half made, and by drawing the free molecules together, and followed each saddle down on both sides. Isomers of one complex are taken to interconvert freely.", "structures": "The lowest few forms of each molecule and the lowest path's saddles were relaxed in ωB97X-D3(BJ), in def2-TZVP with def2-SVP on C and H. So were that path's intermediates, and the reactants' complex and the deepest one where the potential binds them by over 34 kJ/mol, in one whole spin. That functional also gave the harmonic vibrations (by finite differences), the dipoles, the Mayer bond orders and the Hirshfeld charges, whose free atoms are spherical, spin-restricted Hartree–Fock ones.", "energies": "Single points on those structures in def2-TZVPD, with no counterpoise correction. ωB97M-V is the main method, and each molecule has the spin that is lowest in it. Open shells are unrestricted, and so is a singlet saddle, pair's complex or molecule with a partly filled d shell, where ωB97X-D3(BJ) finds that lower. Those states were tested for stability only in that functional, from which the others start. The d⁰ molecules of Cr, Ru and Os were tested too, unless a doubt says otherwise, but are taken as open shells only where all four functionals prefer that by 8 kJ/mol or more, since exact exchange favours it. Other singlet molecules are restricted and untested. r²SCAN has no exact exchange, and usually puts barriers too low. Spin–orbit coupling is left out, but for the levels of free O, OH and halogen atoms, which are from separate first-order PBE0 runs in our DFT code.", "CCSD(T)": "On restricted Hartree–Fock orbitals with a frozen core, in def2-TZVPP, plus MP2's change on going to def2-QZVPP. It isn't extrapolated to a complete basis. Transition metals' outer s and p shells, and the d shells of Ga to Br and In to I, are correlated in these valence bases with no counterpoise correction, which overbinds their saddles and complexes (by up to 26 kJ/mol, or 39%, in a few tests in MP2).", "thermal_terms": "Ideal gases at 1 bar, of rigid rotors with unscaled harmonic vibrations, each in one conformer. The entropy of modes under about 100 cm⁻¹ is damped by Grimme's formula. All the methods share these terms.", "rates": "Transition-state theory from the free reactants over each saddle, with Eckart's tunnelling. That is in series with their meeting, as hard spheres 5 Å across, and with the products' parting, by detailed balance with such a meeting (or for a single product, with its falling apart at kT/h). They're forward rates, in the limit of high pressure, with any complex in a steady state. An error of 10 kJ/mol changes one eightfold at 300 °C. The shared entropies' error can be tenfold too, and isn't in the spread."}, "known_errors": ["Against measurements on small molecules, ωB97M-V missed three of our five marks. Its reaction enthalpies are off by 7 kJ/mol on average (8%) in 27 cases with no transition metal, which passed, and by 20 (24%) in 14 with one, which missed. Its 16 rates of abstraction are off threefold on average, which passed. Its 12 other rates are off twentyfold, and their changes between like cases by 106%, which missed. The worst are its only two of transition metals: Ti(NMe2)4 with NH3 is ten million times too slow, for no known reason, and Fe(CO)4 with H2, which changes spin, 20,000 times too fast. Its 20 activation energies are off by 7 kJ/mol (42%), which missed. In that order CCSD(T), which lacks that Ti case, is off by 6%, 16%, elevenfold, eightfold and 21%. Four more cases have no calculated rate. Nearly all the rates are of silanes and germanes, and none is of Mo, W, Ru, Rh or Ir, nor of an exchange between centres, a silylation, an addition to an oxo or a transfer of O.", "In 47 random cases with a rate, most of them small, a separate search from other random starts gave one over ten times higher in 1 (2%), by 300,000 times, and over ten times lower in 2.", "DFT refines only the potential's lowest saddle for a stage, unless that fails. "], "molecules": {"Rh(MeCp)": {"spin": "triplet", "other_spins_over_it_kJ_mol": {"singlet, as one determinant that mixes spins (⟨S²⟩ is 1.00 in ωB97M-V), so the pure spin's gap can be twice this": {"ωB97M-V": 26.9, "PW6B95-D3(BJ)": 24.5, "PBE0-D3(BJ)": 25.5, "r²SCAN-D4": 23.5}}, "charges_e": ["Rh +0.23"], "dipole_D": 1.52, "symmetry_number": 1}, "HI": {"spin": "singlet", "reacting_bonds": ["I–H 1.61 Å, order 0.99"], "charges_e": ["I -0.06"], "dipole_D": 0.51, "symmetry_number": 1}, "RhH(MeCp)I": {"spin": "singlet", "reacting_bonds": ["Rh–I 2.54 Å, order 0.97", "Rh–H 1.56 Å, order 0.89"], "charges_e": ["Rh +0.26"], "dipole_D": 6.23, "symmetry_number": 1}}, "the_parted_bond_in_the_product": "I–H 2.86 Å, order 0.03", "reaction_enthalpy_at_298_K_kJ_mol": {"ωB97M-V": -221.9, "PW6B95-D3(BJ)": -232.3, "PBE0-D3(BJ)": -241.6, "r²SCAN-D4": -279.3, "CCSD(T)": -267.5, "range": "57.4 kJ/mol, 23% of their mean size", "signs": "agree"}, "of_which_zero_point_kJ_mol": 12.6, "reaction_entropy_at_298_K_J_mol_K": -155.4, "ωB97M-V_reaction_free_energy_at_1_bar_kJ_mol": {"100 °C": -163.4, "200 °C": -147.1, "300 °C": -130.7, "400 °C": -114.4}, "paths": [{"whole_spin": "singlet", "tries": 80, "path": "The lowest found. A lower one may exist.", "stages": [{"no_barrier": "On the potential the free reactants can fall together into the product with no barrier. ωB97X-D3(BJ) single points at 26 places on that approach, from +47 to -249 kJ/mol over those molecules in their lowest spins, show none over 4 kJ/mol, though one between two of them wouldn't show, and that functional and basis tend to bind more than ωB97M-V does."}]}, {"whole_spin": "triplet", "tries": 176, "path": "The lowest found. A lower one may exist.", "stages": [{"saddle_between": "the reactants' complex and the product, by descents on the potential, whose saddle is like this one", "imaginary_mode_cm-1": "518i", "enthalpy_over_the_free_reactants_at_298_K_kJ_mol": {"ωB97M-V": -62.6, "PW6B95-D3(BJ)": -67.5, "PBE0-D3(BJ)": -74.1, "r²SCAN-D4": -87.5, "range": "24.9 kJ/mol, 34% of their mean size", "signs": "agree"}, "of_which_zero_point_kJ_mol": 1.4, "entropy_at_298_K_J_mol_K": -121.7, "parting": ["I–H 1.63 Å, order 0.90"], "forming": ["Rh–I 2.66 Å, order 0.52", "Rh–H 2.56 Å, order 0.06"], "charge_on_the_first_reactants_atoms_e": -0.14, "spin_on_them": 1.9, "structure_Å": "Rh 0.00 0.00 0.00; C -1.38 0.96 -2.97; H -2.18 0.22 -2.90; H -1.75 1.91 -2.54; H -1.17 1.14 -4.04; C -0.15 0.49 -2.25; C 0.27 -0.86 -2.08; H -0.26 -1.74 -2.46; C 1.52 -0.87 -1.38; H 2.11 -1.76 -1.14; C 1.88 0.48 -1.11; H 2.79 0.82 -0.63; C 0.85 1.32 -1.65; H 0.84 2.41 -1.62; I -2.25 0.34 1.37; H -2.16 -1.15 0.72"}], "lowest_complexes_found": [{"what": "the reactants' complex", "enthalpy_over_the_free_reactants_at_298_K_kJ_mol": {"ωB97M-V": -72.3, "PW6B95-D3(BJ)": -77.1, "PBE0-D3(BJ)": -85.0, "r²SCAN-D4": -98.4, "range": "26.1 kJ/mol, 31% of their mean size", "signs": "agree"}, "entropy_at_298_K_J_mol_K": -120.6, "parting": ["I–H 1.62 Å, order 0.94"], "forming": ["Rh–I 2.59 Å, order 0.57", "Rh–H 3.47 Å, order 0.02"], "charge_on_the_first_reactants_atoms_e": -0.14, "spin_on_them": 1.92}]}], "rates": {"whole_spin": "singlet", "no_saddle": "The methods enter only by the reaction's free energy, so their agreement says nothing of the rate's error.", "°C": [100, 200, 300, 400], "log10_rate_constant_cm3_per_molecule_and_s": {"hard spheres": [-9.6, -9.5, -9.5, -9.5]}, "ωB97M-V_log10_chance_per_collision": [0.0, 0.0, 0.0, 0.0], "ωB97M-V_limited_at_300_°C_by": "the reactants' meeting, so this is only a ceiling, and the need to line up can make the real rate far lower"}, "doubts": ["A single product has to lose its energy in collisions, so at a reactor's low pressure the rate can be far lower, or the product may fall apart in another way.", "Some of these results are doubtful; see the notes after them."], "notes_on_the_results": {"doubts": ["The rate is the singlet path's, which the reactants in their lowest spins can reach only by a change of spin. That crossing wasn't calculated, and can make it far slower."]}, "run_times": ["search over shapes, conformers and spins, with the learned potential OrbMol-v2, 3 runs (2 to 16 atoms): 7 to 102 s each on 4 vCPUs (AMD EPYC, Intel Xeon).", "ωB97X-D3(BJ) relaxations and vibrations, and single points in four functionals, in PySCF (14 atoms): 1,414 s on 8 vCPUs (AMD EPYC).", "ωB97X-D3(BJ) relaxations and vibrations, and single points in four functionals, in PySCF (2 atoms): 11 s on 4 vCPUs (AMD EPYC).", "ωB97X-D3(BJ) relaxations and vibrations, and single points in four functionals, in PySCF (16 atoms): 1,930 s on 16 vCPUs (AMD EPYC).", "search for a reaction's path, with the learned potential OrbMol-v2, 3 runs (16 atoms): 258 to 423 s each on 16 vCPUs (AMD EPYC).", "ωB97X-D3(BJ) single points along a path, in PySCF (16 atoms): 1,071 s on 8 vCPUs (AMD EPYC).", "ωB97X-D3(BJ) saddle search and vibrations, and single points in four functionals, in PySCF (16 atoms): 2,335 s on 8 vCPUs (Intel Xeon).", "ωB97X-D3(BJ) relaxation of a complex, its vibrations, and single points in four functionals, in PySCF (16 atoms): 2,005 s on 8 vCPUs (AMD EPYC).", "CCSD(T) in a triple-zeta basis, and MP2 in that and a quadruple-zeta one, in PySCF, 2 runs (14 to 16 atoms): 3,545 to 9,643 s each on 32 vCPUs (AMD EPYC).", "CCSD(T) in a triple-zeta basis, and MP2 in that and a quadruple-zeta one, in PySCF (2 atoms): 5 s on 4 vCPUs (AMD EPYC)."]}